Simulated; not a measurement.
{"formula": "Rb3RuO5", "space_group": "P3_121", "property": "magnetic ground state among collinear orders", "method": {"name": "r²SCAN", "program": "dft", "known_error": "On insulators without a U in our tests, it told rightly whether a magnet has a net moment or is an antiferromagnet in 124 of 135, missed measured ordered moments by 0.4 μB on average, and gave an order to 9 of 22 that really have none. Its competing phases and elements may have used any of our builds. Put on one zero, their energies agreed within 0.13 meV per atom in nine of ten, but about one magnetic run in fifty ended in another state."}, "notes": ["The moments are spins alone, and a site's is that within a sphere whose radius is about 0.4 of its atom's shortest bond. That holds only a third to three quarters of a 4d or 5d ion's spin.", "A label such as O2 counts that element's sites, in the structure's order."], "caution": "Some of these results are doubtful; see the notes after them.", "values": {"magnetic_order": "ferrimagnetic", "kind_of_order_is_decided_in_this_method": false, "net_moment_μB_per_formula_unit": 0.33, "magnetisation_T": 0.022, "site_moments_μB": {"Ru": [0.41, -0.41], "O2": [0.04, -0.04], "O3": [0.12, -0.12]}, "list_of_orders": [{"order": "spins opposed in all of the Ru–Ru pairs at 6.08 Å, none at 6.30 Å and all at 6.51 Å", "energy_meV_per_magnetic_atom": -0.6}, {"order": "the ground state's order (spins opposed in 2/3 of the Ru–Ru pairs at 6.08 Å, none at 6.30 Å and 2/3 at 6.51 Å)", "energy_meV_per_magnetic_atom": -0.4}, {"order": "parallel spins", "energy_meV_per_magnetic_atom": 0}, {"order": "spins opposed in 2/3 of the Ru–Ru pairs at 6.08 Å, 2/3 at 6.30 Å and none at 6.51 Å", "energy_meV_per_magnetic_atom": 0.6}]}, "structure": {"cell": {"a": 6.299, "c": 15.083}, "sites": [["Rb", "3a", 0.2842, 0, "1/3"], ["Rb", "6c", 0.0823, 0.3661, 0.9163], ["Ru", "3b", 0.3798, 0, "5/6"], ["O", "3b", 0.6591, 0, "5/6"], ["O", "6c", 0.1559, 0.8492, 0.9192], ["O", "6c", 0.2189, 0.7128, 0.7672]], "relaxed_in": "r²SCAN", "starting_structure": "a guess, made by putting other elements into another crystal's structure, and relaxing or resizing it with learned potentials"}, "ground_state": {"method": "r²SCAN", "program": "dft", "energy_above_hull_meV_per_atom": 0}, "notes_on_the_results": {"notes": ["By their coarse meshes of k-points, the list's energies can be several meV off.", "The magnetic order is undecided, since the lowest states are too close to rank with confidence. One of them has opposed spins and no net moment, and the values are for another. Spins are opposed in 2/3 of the Ru–Ru pairs at 6.08 Å and in none at 6.30 Å.", "No state is clearly lower than this one, of those found from seven collinear starts. The list's distances and energies, per Ru, are from rougher runs with fewer k-points, on the structure relaxed from parallel spins. With the full k-points, and relaxed only where that promised a gain, this state lies 0.4 meV per Ru below parallel spins. Relaxing this order promised next to no gain, so its structure is the one to which the parallel start relaxed. In the rougher runs, an opposed order at −0.6 meV per Ru has a gap in r²SCAN that is 0.06 eV wider than parallel spins'. The list leaves out further states, from +0.8 up.", "Without a U, the gap in r²SCAN of a compound with moments on an open d shell can be several times too narrow.", "The ground state leaves out spin–orbit coupling, which is strong on Ru, and can change or remove the moments, and with them the order and any gap."]}}